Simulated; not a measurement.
{"material": "F-43m BN(110) on Pm-3m LaAlO₃(110)", "family": "junctions of semiconductors and insulators", "design": {"substrate": "LaAlO3 Pm-3m", "film": "BN F-43m", "fit": 1}, "method": "One abrupt interface between two stoichiometric slabs in vacuum, at 0 K, with the film strained to the substrate. Indices are on the axes of each space group's standard setting. Each crystal was relaxed beforehand in r²SCAN+rVV10 in VASP. The learned potential PET-MAD ranked its faces and endings, and with D3 chose the arrangement, and but for magnetic metals and some other magnets set the film's thinning and inner displacements and each slab's far face, which DFT holds as they are. r²SCAN+rVV10 in our DFT code (PAW, 480 eV, dipole correction) relaxed up to 6 Å on each side of the interface, and the same atoms of each slab alone, for up to three pairs of endings. The values are those of the pair with the highest work of separation less the cost of its two cuts, which is the potential's less what the bare slabs gain in DFT. Band edges are those of the unstrained bulk crystals in HSE06, plus any spin–orbit shift from r²SCAN in VASP, lined up by the atoms' potentials in each slab's middle, and followed to the interface along any field there.", "check_against_measurements": {"summary": "The valence offsets were compared with published measurements on 103 pairs, whatever face was measured, and the conduction offsets on 40, many of them derived from measured gaps. They were 0.91 and 0.93 eV off (root mean square). Half of the valence offsets were within 0.38 eV, but 19 missed by over 1 eV, and the worst by 3.9 eV. Sorted afterwards, those with a face that is said to be made neutral by a partly filled plane, or with a warning of a field, did no better than predicting no change, and those with a gap of over 6 eV were about 1.2 eV off. The work and the dipole are unchecked. About a fifth of the library was added after this comparison: most of its magnets, ordered alloys and semimetals, every crystal of over 24 atoms, and those with Pr, Nd or a noble gas.", "properties": {"valence offset": {"bar": "missed, with a mean error in a change of 0.92 eV, against a bar of 0.35 and 1.76 for predicting no change", "least_change_taken_as_resolved": "0.95 eV"}, "conduction offset": {"bar": "missed, with a mean error in a change of 0.70 eV, against a bar of 0.35 and 1.42 for predicting no change", "least_change_taken_as_resolved": "0.95 eV"}}}, "known_limit": "Our DFT code often warns that a k-mesh, which is shifted off Γ, lacks the crystal's symmetry. For 107 bulk crystals with that warning, the HSE06 gaps were within 0.1 eV of VASP's. Its effect on the slabs is untested.", "warnings": ["Nothing tests how far the two crystals would react in time, or whether this interface could be grown. Other faces, endings or oxygen contents can give very different values."], "caution": "Some of these results are doubtful; see the notes after them.", "substrate": {"formula": "LaAlO3", "space_group": "Pm-3m", "lattice_lengths_A": [3.775, 3.775, 3.775], "face": "(110)", "cells_in_the_ending": 1, "outer_planes_before_relaxing": "O, LaAlO at 1.3 Å, O₂ at 2.7 Å (the cut goes through a plane of O₂, and leaves it partly filled, with O)", "on_the_relaxed_bare_face": "each element's outermost atom lies at a depth of 0.0 Å for O, 0.9 Å for La and 1.1 Å for Al", "hse06_gap_eV": 4.87, "r2scan_rvv10_gap_without_spin_orbit_coupling_eV": 4.0, "spin_orbit_coupling_included": true, "bare_ionisation_energy_eV": 7.39, "bare_electron_affinity_eV": 2.52}, "film": {"formula": "BN", "space_group": "F-43m", "lattice_lengths_A": [3.611, 3.611, 3.611], "face": "(110)", "cells_in_the_ending": 1, "outer_planes_before_relaxing": "BN, BN at 1.3 Å, BN at 2.6 Å", "on_the_relaxed_bare_face": "each element's outermost atom lies at a depth of 0.0 Å for N and 0.2 Å for B", "note": "The lattice lengths are the unstrained crystal's, and the bare levels the strained film's.", "hse06_gap_eV": 5.79, "r2scan_rvv10_gap_without_spin_orbit_coupling_eV": 4.96, "spin_orbit_coupling_included": false, "bare_ionisation_energy_eV": 8.16, "bare_electron_affinity_eV": 2.37}, "fit": "2 cells of BN(110) on 1 of LaAlO₃(110), with [001] along [001], in 20.2 Å² and 79 atoms; the film is strained by +4.5% and +4.5% in the plane and −0.8% along its normal", "values": {"valence_offset_eV": 1.62, "conduction_offset_eV": 2.54, "work_of_separation_J_per_m2": 1.9, "shortest_distance_across_A": 1.49, "interface_dipole_eV": 2.39, "alignment": "staggered (type II), with the lower conduction edge in LaAlO₃ and the higher valence edge in BN"}, "standard_errors": {}, "definitions": {"valence_offset_eV": "The film's valence edge less the substrate's.", "conduction_offset_eV": "The film's conduction edge less the substrate's.", "work_of_separation_J_per_m2": "The energy to part the interface into two relaxed slabs, with the film still strained.", "shortest_distance_across_A": "The shortest distance between an atom of the substrate and one of the film.", "interface_dipole_eV": "How far joining raises the film's levels against the substrate's, from where a common vacuum level puts them."}, "search": ["the learned potential PET-MAD, with D3's dispersion, relaxed 32 placings, and has a work of separation of 2.16 J/m² for this one", "LaAlO₃ ends, before relaxing and in one cell of its face, in O, LaAlO at 1.3 Å, O₂ at 2.7 Å (the cut goes through a plane of O₂, and leaves it partly filled, with O)", "BN ends, before relaxing and in one cell of its face, in BN, BN at 1.3 Å, BN at 2.6 Å"], "other_endings": [], "bonding": "shortest distance across 1.49 Å (B–O, the film's atom first); contacts within 1.17 times their covalent radii and 0.7 Å of both atoms' shortest: B–O 5.0 per nm² at 1.49 Å, N–La 5.0 per nm² at 2.52 Å", "structure": {"cell_A": [[3.775, 0.0, 0.0], [0.0, 5.338, 0.0], [0.0, 0.0, 46.08]], "symbols": "O La Al O O O La Al O O O La Al O O O La Al O O O La Al O O O La Al O O O La Al O O B N B N B N B N B N B N B N B N B N B N B N B N B N B N B N B N B N B N B N B N B N B N", "substrate_atoms": 35, "positions_from_the_learned_potential_A": [[1.89, 4.32, 6.96], [0.0, 5.28, 7.92], [1.89, 2.82, 8.03], [0.0, 2.53, 7.86], [1.89, 1.28, 9.17], [1.89, 3.9, 9.48], [3.77, 2.65, 10.67], [1.89, 0.0, 10.64], [0.0, 0.02, 10.64], [1.89, 4.06, 12.05], [1.89, 1.38, 11.94], [0.0, 0.0, 13.32], [1.89, 2.67, 13.32], [0.0, 2.67, 13.32], [1.89, 1.33, 14.65], [1.89, 4.0, 14.65], [0.0, 2.67, 15.99], [1.89, 0.0, 15.99], [0.0, 0.0, 15.99], [1.89, 4.0, 17.32], [1.89, 1.33, 17.32], [0.0, 0.0, 18.66], [1.89, 2.67, 18.66], [0.0, 2.67, 18.66], [1.89, 1.39, 20.07], [1.89, 4.04, 19.95], [3.77, 2.67, 21.28], [1.89, 5.33, 21.34], [0.0, 0.02, 21.32], [1.89, 3.92, 22.54], [1.89, 1.15, 22.89], [3.77, 5.24, 24.07], [1.89, 2.71, 23.86], [0.0, 2.58, 23.82], [1.93, 3.97, 25.17], [1.18, 1.28, 38.92], [0.53, 2.61, 39.12], [3.27, 2.61, 37.97], [2.36, 1.28, 37.96], [1.38, 1.28, 36.62], [0.43, 2.61, 36.64], [3.27, 2.61, 35.38], [2.32, 1.28, 35.38], [1.39, 1.28, 34.12], [0.44, 2.61, 34.12], [3.27, 2.61, 32.85], [2.32, 1.28, 32.85], [1.39, 1.28, 31.58], [0.44, 2.61, 31.58], [3.27, 2.61, 30.32], [2.32, 1.28, 30.32], [1.37, 1.28, 29.08], [0.43, 2.61, 29.07], [3.27, 2.62, 27.75], [2.33, 1.27, 27.77], [1.15, 1.29, 26.82], [0.5, 2.58, 26.61], [1.18, 3.95, 38.92], [0.53, 5.28, 39.12], [3.27, 5.28, 37.97], [2.36, 3.95, 37.96], [1.38, 3.95, 36.62], [0.43, 5.28, 36.64], [3.27, 5.28, 35.38], [2.32, 3.95, 35.38], [1.39, 3.95, 34.12], [0.44, 5.28, 34.12], [3.27, 5.28, 32.85], [2.32, 3.95, 32.85], [1.39, 3.95, 31.58], [0.44, 5.28, 31.58], [3.27, 5.28, 30.32], [2.32, 3.95, 30.32], [1.39, 3.94, 29.04], [0.43, 5.28, 29.06], [3.25, 5.27, 27.76], [2.34, 3.95, 27.76], [1.32, 3.92, 26.51], [0.47, 5.31, 26.57]], "relaxed_positions_A": [[1.89, 4.32, 6.96], [0.0, 5.28, 7.92], [1.89, 2.82, 8.03], [0.0, 2.53, 7.86], [1.89, 1.28, 9.17], [1.89, 3.9, 9.48], [3.77, 2.65, 10.67], [1.89, 0.0, 10.64], [0.0, 0.02, 10.64], [1.89, 4.06, 12.05], [1.89, 1.38, 11.94], [0.0, 0.0, 13.32], [1.89, 2.67, 13.32], [0.0, 2.67, 13.32], [1.89, 1.33, 14.65], [1.89, 4.0, 14.65], [0.0, 2.67, 15.99], [1.89, 0.0, 15.99], [0.0, 0.0, 15.99], [1.89, 4.0, 17.32], [1.89, 1.33, 17.32], [0.0, 0.0, 18.66], [1.89, 2.67, 18.66], [0.0, 2.67, 18.66], [1.89, 1.4, 20.07], [1.89, 4.06, 19.94], [3.77, 2.66, 21.3], [1.89, 5.33, 21.35], [0.0, 0.03, 21.31], [1.88, 3.91, 22.53], [1.89, 1.15, 22.92], [3.78, 5.23, 24.11], [1.89, 2.72, 23.87], [-0.0, 2.6, 23.81], [1.94, 3.99, 25.17], [1.19, 1.28, 38.94], [0.54, 2.61, 39.14], [3.28, 2.61, 37.99], [2.37, 1.28, 37.98], [1.38, 1.28, 36.64], [0.44, 2.61, 36.65], [3.28, 2.61, 35.4], [2.33, 1.28, 35.4], [1.39, 1.28, 34.14], [0.44, 2.61, 34.14], [3.28, 2.61, 32.87], [2.33, 1.28, 32.87], [1.39, 1.28, 31.6], [0.44, 2.61, 31.6], [3.28, 2.61, 30.34], [2.33, 1.28, 30.34], [1.37, 1.28, 29.11], [0.44, 2.61, 29.08], [3.28, 2.62, 27.76], [2.35, 1.27, 27.79], [1.18, 1.29, 26.85], [0.53, 2.57, 26.61], [1.19, 3.95, 38.94], [0.54, 5.28, 39.14], [3.28, 5.28, 37.99], [2.37, 3.95, 37.98], [1.38, 3.95, 36.64], [0.44, 5.28, 36.65], [3.28, 5.28, 35.4], [2.33, 3.94, 35.4], [1.39, 3.94, 34.14], [0.44, 5.28, 34.14], [3.28, 5.28, 32.87], [2.33, 3.94, 32.87], [1.39, 3.94, 31.6], [0.44, 5.28, 31.6], [3.28, 5.28, 30.34], [2.33, 3.94, 30.34], [1.4, 3.94, 29.06], [0.43, 5.28, 29.07], [3.26, 5.27, 27.77], [2.36, 3.94, 27.77], [1.34, 3.92, 26.54], [0.49, 5.31, 26.58]], "largest_force_eV_per_A": 0.247}, "notes_on_the_results": {"warnings": ["LaAlO₃'s bare levels, and so the dipole, are those of its partly filled plane, and may be far from a real surface's. So may the line-up, where the crystals hardly bond."]}, "run_times": ["structure search with the learned potential PET-MAD and D3 (79 atoms): 208 s on 16 vCPUs (AMD EPYC).", "r²SCAN+rVV10 potentials and edges of a bulk crystal in our DFT code, 2 runs (2 to 5 atoms): 4 to 5 s each on 16 vCPUs (AMD EPYC).", "HSE06 band edges of a bulk crystal in our DFT code, 2 runs (2 to 5 atoms): 5 to 6 s each on 16 vCPUs (AMD EPYC).", "r²SCAN+rVV10 relaxation of a slab in our DFT code, 3 runs (35 to 79 atoms): 30 to 204 s each on 16 vCPUs (AMD EPYC).", "r²SCAN+rVV10 single point of a slab in our DFT code, 3 runs (35 to 79 atoms): 15 to 37 s each on 16 vCPUs (AMD EPYC)."]}